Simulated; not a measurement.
{"formula": "Ba2Zr6O13", "space_group": "C2/m", "property": "orbital make-up of the electronic states", "method": {"name": "r²SCAN, with Löwdin's projections of the states", "program": "our DFT code", "known_error": "In our tests on 61 crystals, our DFT code and VASP agreed within 0.05 eV on a centre and 1 point on a share nine times in ten, but another choice of orbitals often changes a share by 10 to 60% of itself, and typically moves a centre by 0.1 eV, or by 0.3 for an early metal's d and 0.7 for a metal's p."}, "notes": ["Our DFT code projects the states on free atoms' orbitals, made orthogonal by Löwdin's method, and our own script averages over energy, so counts and shares are approximate.", "A shell's centre is the mean energy of the middle 80% of its filled states, over all its element's atoms, and its marks are the means around their 10% and 90% points. Its count includes its share of the bonds, so a formally empty shell has one too.", "What a shell has below the lowest energy that is counted, as in the 2s bands of N, O and F, is left out, so its count can be short.", "Energies are from the Fermi level, and states are counted down to −12 eV, or −17 for Ba 5p. A shell may have gaps between its marks, so its centre is a mean and needn't be a level. Weight in a distant band can pull a mark far out, and the centre too.", "Densities of states are of both spins, and are converged to about 5%, except beside narrow peaks and in dips. Those at the Fermi level are averaged over about 0.1 eV, so beside a steep edge they take in its tail.", "The rest of the states lies in shells that aren't named, such as most elements' outer s, or in no orbital, as between the atoms. Most metals' empty p shells aren't projected on, so their neighbours' counts and shares take in part of that weight.", "The empty d shell of Ba is projected on for the shares, and not for the counts.", "The d shell of Ba is wide enough to take in part of the neighbours' states, so its weight at the Fermi level can be too high.", "These states are calculated without spin–orbit coupling, which would split Ba 5p."], "structure": {"cell": {"a": 15.764, "b": 4.173, "c": 9.804, "beta": 96.97}, "sites": [["Ba", "4i", 0.4516, 0, 0.2163], ["Zr", "4i", 0.1207, 0, 0.1038], ["Zr", "4i", 0.1647, 0, 0.447], ["Zr", "4i", 0.2468, 0, 0.777], ["O", "2a", 0, 0, 0], ["O", "4i", 0.066, 0, 0.3022], ["O", "4i", 0.1286, 0, 0.6307], ["O", "4i", 0.169, 0, 0.9194], ["O", "4i", 0.2394, 0, 0.2571], ["O", "4i", 0.2999, 0, 0.5672], ["O", "4i", 0.3804, 0, 0.8783]], "relaxed_in": "r²SCAN", "starting_structure": "a guess, made by putting other elements into another crystal's structure, and relaxing or resizing it with learned potentials"}, "values": {"filled_shells": {"Ba 5p": {"electrons_per_atom": 5.9, "centre_eV": -14.99, "lower_mark_eV": -15.1, "upper_mark_eV": -14.7}, "Zr 4d": {"electrons_per_atom": 2.0, "centre_eV": -6.52, "lower_mark_eV": -8.2, "upper_mark_eV": -1.6}, "O 2p": {"electrons_per_atom": 5.0, "centre_eV": -6.21, "lower_mark_eV": -7.9, "upper_mark_eV": -4.9}}, "states_at_the_fermi_level_per_eV_per_atom": 0.076, "mean_states_per_eV_per_atom_in_ranges_from_the_fermi_level": {"−1.5 to 0 eV": 0.063, "−0.3 to 0 eV": 0.078, "0 to 0.3 eV": 0.13, "0 to 1.5 eV": 0.46}, "shares_at_the_fermi_level_percent": {"Zr 4d": 80, "O 2p": 13, "Ba 5d": 4, "the rest": 4}, "states_at_the_fermi_level_per_eV_per_atom_of_its_element": {"Ba 5d": 0.03, "Zr 4d": 0.21, "O 2p": 0.016}}, "ground_state": {"method": "r²SCAN", "program": "our DFT code", "energy_above_hull_meV_per_atom": 128, "magnetic_order": "none"}, "notes_on_the_results": {"notes": ["Within 1.5 eV of the Fermi level the density of states, per eV and atom and averaged over about 0.1 eV, is highest (0.81) at the upper end of that range. Unaveraged, it is under 0.002, as in a gap or a very light band, from about −4.60 to −1.15 eV.", "The remaining notes are on the crystal's structure and ground state.", "The ground state's Fermi level lies about 1.2 eV above a gap of about 3.5 eV, with 2 electrons between them for every 21 atoms."]}, "run_times": {"this_property": ["Our DFT code, r²SCAN single point with density of states, 2 runs (21 atoms, 324 k-points, 1,792-point k-mesh for the density of states): 79 s to 1.8 min each on 16 vCPUs (AMD EPYC).", "Of these, the runs added for the analysis of the shells (methods run: r²SCAN) used 29 vCPU-minutes.", "Of these, the runs added for the analysis of the Fermi level (methods run: r²SCAN) used 21 vCPU-minutes.", "A calculation may also rest on runs that weren't added for it."]}}